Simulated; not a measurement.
{"material": "Pm-3n Mo₃Ga(110) on R-3m KLuS₂(10-14)", "family": "metals on semiconductors and insulators", "design": {"substrate": "KLuS2", "film": "Mo3Ga", "fit": 1}, "method": "One abrupt interface between two stoichiometric slabs in vacuum, at 0 K, with the film strained to the substrate. Indices are on the axes of each space group's standard setting. Each crystal was relaxed beforehand in r²SCAN+rVV10 in VASP. The learned potential PET-MAD ranked its faces and endings, and with D3 chose the arrangement, and but for magnetic metals and some other magnets set the film's thinning and inner displacements and each slab's far face, which DFT holds as they are. r²SCAN+rVV10 in our DFT code (PAW, 480 eV, dipole correction) relaxed up to 6 Å on each side of the interface, and the same atoms of each slab alone, for up to three pairs of endings. The values are those of the pair with the highest work of separation less the cost of its two cuts, which is the potential's. Band edges are those of the unstrained bulk crystals in HSE06, plus any spin–orbit shift from r²SCAN in VASP, lined up by the atoms' potentials in each slab's middle, and followed to the interface along any field there.", "check_against_measurements": {"summary": "The barriers were compared with published measurements on 249 pairs, whatever face was measured and with a pair's two barriers related by its measured gap, and were 0.45 eV off for electrons and 0.53 for holes (root mean square), with the largest misses on wide gaps. Their differences between two substrates under one metal beat predicting none, though for electrons only narrowly without the gaps of over 5 eV, but those between two metals on one substrate didn't: they were 0.44 eV off against 0.38, though 70% of those measured at 0.2 eV or more had the right sign. The works were compared with those of 62 pairs, mostly from liquid drops on ceramics or glass and then raised by 28% (the median by which the solid metals' calculated surface energies exceed their liquids' measured surface tensions), and were 0.76 J/m² too high on average, most of all on nitrides, SiC and diamond, and their differences were worse than predicting none (1.04 against 0.54 J/m²). The dipole is unchecked. Where two metals' barriers were calculated to differ by 0.65 eV or more, the measured difference was typically a third of that, so a ranking of metals is the calculation's, and may not hold in real contacts. The 25 electron barriers that were calculated at 0.6 eV or less, with 1.5 eV or more for holes, were 0.5 eV too low on average. About a fifth of the library was added after this comparison: most of its magnets, ordered alloys and semimetals, every crystal of over 24 atoms, and those with Pr, Nd or a noble gas. Eleven electron barriers with those metals, seven of them Cr's, were then 0.77 eV off, or 0.43 without Cr on BN, which was 2.2 eV too low. Three more were stopped unfinished.", "properties": {"electron barrier": {"bar": "missed, with an error in a change of substrate of 0.63 eV, against a bar of 0.40 and 1.31 for predicting no change", "least_change_taken_as_resolved": "0.65 eV"}, "hole barrier": {"bar": "missed, with an error in a change of substrate of 0.80 eV, against a bar of 0.40 and 1.71 for predicting no change", "least_change_taken_as_resolved": "0.8 eV"}}, "failed": {"a barrier's change between two metals on one substrate": "an error of 0.44 eV, against a bar of 0.40 and 0.38 for predicting no change", "work of separation": "an error in a change of 1.04 J/m², against a bar of 0.45 and 0.54 for predicting no change"}}, "known_limit": "Against measurements of liquid metals on crystals with a gap, this method's works of separation did worse than predicting no change. They are those of ideal, clean faces, and can be many times the measured ones, above all on diamond, SiC and nitrides. Where our DFT code holds a lanthanide's 4f shell in the core, it uses pslibrary's PAW files with an added f projector. That projector was set by agreement with VASP, so a repeat in VASP isn't wholly independent. Where a line on other endings gives only their values, their warnings weren't printed. Such an ending may have a field, charge in its bands, next to no gap or rearranged atoms, as about half of those in a test of junctions did.", "warnings": ["The 4f electrons of Lu are held in the core, as for a trivalent atom, by pslibrary's PAW files with an added f projector that was set by agreement with VASP.", "Nothing tests whether the two crystals would react, or whether this interface could be grown. Other faces, endings or oxygen contents can give very different values."], "substrate": {"formula": "KLuS2", "space_group": "R-3m", "lattice_lengths_A": [3.928, 3.928, 21.756], "face": "(10-14)", "cells_in_the_ending": 1, "outer_planes_before_relaxing": "KLuS, S at 0.4 Å, KLuS at 3.0 Å", "hse06_gap_eV": 3.28, "r2scan_rvv10_gap_without_spin_orbit_coupling_eV": 2.74, "spin_orbit_coupling_included": true, "bare_ionisation_energy_eV": 5.31, "bare_electron_affinity_eV": 2.03}, "film": {"formula": "Mo3Ga", "space_group": "Pm-3n", "lattice_lengths_A": [4.935, 4.935, 4.935], "face": "(110)", "cells_in_the_ending": 1, "outer_planes_before_relaxing": "Mo₂, Mo₂ at 0.9 Å, Mo₂ at 1.7 Å, Ga₂ at 2.6 Å", "note": "The lattice lengths are the unstrained crystal's, and the bare levels the strained film's.", "bare_work_function_eV": 3.92}, "fit": "3 cells of Mo₃Ga(110) on 3 of KLuS₂(10-14), with [1-11] along [20-2-1], in 100.8 Å² and 180 atoms; the film is strained by +0.1% and −2.5% in the plane and +1.0% along its normal", "values": {"electron_barrier_eV": 0.82, "hole_barrier_eV": 2.46, "work_of_separation_J_per_m2": 1.76, "shortest_distance_across_A": 2.38, "interface_dipole_eV": 1.07}, "standard_errors": {}, "definitions": {"electron_barrier_eV": "The substrate's conduction edge less the Fermi level.", "hole_barrier_eV": "The Fermi level less the substrate's valence edge.", "work_of_separation_J_per_m2": "The energy to part the interface into two relaxed slabs, with the film still strained.", "shortest_distance_across_A": "The shortest distance between an atom of the substrate and one of the film.", "interface_dipole_eV": "How far joining raises the film's levels against the substrate's, from where a common vacuum level puts them."}, "search": ["the learned potential PET-MAD, with D3's dispersion, relaxed 32 placings of 3 pairs of endings, and has a work of separation of 1.89 J/m² for this one", "KLuS₂ ends, before relaxing and in one cell of its face, in KLuS, S at 0.4 Å, KLuS at 3.0 Å", "Mo₃Ga ends, before relaxing and in one cell of its face, in Mo₂, Mo₂ at 0.9 Å, Mo₂ at 1.7 Å, Ga₂ at 2.6 Å"], "other_endings": ["in the same DFT with Mo₃Ga ending in Ga, Mo₂ at 0.9 Å, Mo₂ at 1.7 Å, Mo₂ at 2.6 Å, which ranks 0.87 J/m² behind: electron barrier 0.99 eV, hole barrier 2.29 eV, dipole +1.66 eV and work of separation 0.86 J/m² (its joined cell's furthest atom, of K, moved 0.54 Å)", "in the same DFT with Mo₃Ga ending in Ga₂, Mo₂ at 0.9 Å, Mo₂ at 1.7 Å, Mo₂ at 2.6 Å, which ranks 1.05 J/m² behind: electron barrier 1.02 eV, hole barrier 2.26 eV, dipole +1.55 eV and work of separation 0.71 J/m² (its joined cell's furthest atom, of S, moved 0.74 Å)"], "bonding": "shortest distance across 2.38 Å (Mo–S, the film's atom first); contacts within 1.17 times their covalent radii and 0.7 Å of both atoms' shortest: Mo–S 7.9 per nm² at 2.38–2.69 Å, Mo–Lu 7.9 per nm² at 3.00–3.53 Å, Mo–K 6.0 per nm² at 3.21–3.92 Å", "structure": {"cell_A": [[0.0, 8.554, 0.0], [-11.785, 0.0, 0.0], [0.0, 0.0, 46.08]], "symbols": "S K Lu S S K Lu S S K Lu S S K Lu S S K Lu S S K Lu S S K Lu S S K Lu S S K Lu S S K Lu S S K Lu S S K Lu S S K Lu S S K Lu S S K Lu S S K Lu S S K Lu S S K Lu S S K Lu S S K Lu S S K Lu S Ga Ga Mo Mo Mo Mo Mo Mo Ga Ga Mo Mo Mo Mo Mo Mo Ga Ga Mo Mo Mo Mo Mo Mo Ga Ga Mo Mo Mo Mo Mo Mo Ga Ga Mo Mo Mo Mo Mo Mo Ga Ga Mo Mo Mo Mo Mo Mo Ga Ga Mo Mo Mo Mo Mo Mo Ga Ga Mo Mo Mo Mo Mo Mo Ga Ga Mo Mo Mo Mo Mo Mo Ga Ga Mo Mo Mo Mo Mo Mo Ga Ga Mo Mo Mo Mo Mo Mo Ga Ga Mo Mo Mo Mo Mo Mo", "substrate_atoms": 84, "positions_from_the_learned_potential_A": [[-5.89, 0.16, 6.7], [-3.92, 6.21, 6.7], [-3.93, 1.85, 7.12], [-5.89, 3.73, 7.08], [-3.93, 1.95, 9.7], [-5.89, 8.04, 9.76], [-5.89, 3.83, 9.76], [-3.93, 5.65, 9.94], [-5.89, 3.78, 12.47], [-3.93, 1.34, 12.66], [-3.93, 5.62, 12.66], [-5.89, 7.45, 12.86], [-3.93, 5.59, 15.36], [-5.89, 3.14, 15.55], [-5.89, 7.42, 15.55], [-3.93, 0.7, 15.74], [-5.89, 7.39, 18.24], [-3.93, 4.95, 18.43], [-3.93, 0.67, 18.43], [-5.89, 2.5, 18.62], [-3.92, 0.62, 21.12], [-5.85, 6.7, 21.19], [-5.88, 2.46, 21.32], [-3.96, 4.24, 21.6], [-5.93, 2.21, 24.01], [-7.89, 8.25, 24.01], [-7.68, 4.16, 24.47], [-5.81, 6.1, 24.08], [-1.96, 0.16, 6.7], [-11.78, 6.21, 6.7], [-11.78, 1.85, 7.12], [-1.96, 3.73, 7.08], [-11.78, 1.95, 9.7], [-1.96, 8.04, 9.76], [-1.96, 3.83, 9.76], [-11.78, 5.65, 9.94], [-1.96, 3.78, 12.47], [-0.0, 1.34, 12.66], [-0.0, 5.62, 12.66], [-1.96, 7.45, 12.86], [-0.0, 5.59, 15.36], [-1.96, 3.14, 15.55], [-1.96, 7.42, 15.55], [-0.0, 0.7, 15.74], [-1.96, 7.39, 18.24], [-0.0, 4.95, 18.43], [-0.0, 0.67, 18.43], [-1.96, 2.5, 18.62], [-11.78, 0.64, 21.14], [-2.02, 6.73, 21.18], [-2.0, 2.49, 21.3], [-11.75, 4.31, 21.42], [-1.89, 2.54, 24.0], [-3.81, 0.09, 24.19], [-3.99, 4.16, 24.58], [-2.11, 6.16, 24.09], [-9.82, 0.16, 6.7], [-7.85, 6.21, 6.7], [-7.86, 1.85, 7.12], [-9.82, 3.73, 7.08], [-7.85, 1.95, 9.7], [-9.82, 8.04, 9.76], [-9.82, 3.83, 9.76], [-7.86, 5.65, 9.94], [-9.82, 3.78, 12.47], [-7.86, 1.34, 12.66], [-7.86, 5.62, 12.66], [-9.82, 7.45, 12.86], [-7.86, 5.59, 15.36], [-9.82, 3.14, 15.55], [-9.82, 7.42, 15.55], [-7.86, 0.7, 15.74], [-9.82, 7.39, 18.24], [-7.86, 4.95, 18.43], [-7.86, 0.67, 18.43], [-9.82, 2.5, 18.62], [-7.87, 0.61, 21.11], [-9.8, 6.72, 21.32], [-9.79, 2.46, 21.31], [-7.87, 4.26, 21.66], [-9.81, 2.4, 24.25], [-0.11, 0.02, 24.12], [-0.13, 4.47, 24.03], [-9.82, 5.93, 24.72], [-7.88, 7.3, 39.38], [-7.84, 3.07, 39.38], [-6.34, 5.28, 38.57], [-5.45, 2.26, 38.57], [-7.86, 0.91, 37.67], [-9.82, 2.34, 37.65], [-7.33, 3.82, 36.85], [-4.46, 3.72, 36.85], [-5.9, 1.63, 35.95], [-9.83, 0.2, 35.95], [-8.36, 2.34, 35.09], [-7.37, 8.04, 35.09], [-5.9, 3.77, 34.22], [-7.86, 5.19, 34.21], [-9.34, 0.91, 33.34], [-6.4, 0.92, 33.33], [-7.87, 7.33, 32.45], [-7.86, 3.05, 32.45], [-6.41, 5.19, 31.59], [-5.4, 2.36, 31.59], [-7.87, 0.91, 30.72], [-9.83, 2.35, 30.69], [-7.39, 3.77, 29.86], [-4.42, 3.78, 29.85], [-5.93, 1.59, 29.02], [-9.76, 0.22, 28.96], [-8.35, 2.34, 27.94], [-7.33, 8.11, 27.86], [-5.9, 3.8, 27.41], [-7.87, 5.24, 27.42], [-9.61, 1.07, 26.39], [-6.16, 1.46, 26.36], [-0.02, 1.6, 39.38], [-11.77, 5.93, 39.38], [-10.27, 8.13, 38.57], [-9.38, 5.11, 38.57], [-0.01, 3.76, 37.67], [-1.97, 5.19, 37.65], [-11.26, 6.67, 36.85], [-8.39, 6.57, 36.85], [-9.83, 4.48, 35.95], [-1.97, 3.06, 35.95], [-0.5, 5.19, 35.09], [-11.3, 2.34, 35.09], [-9.83, 6.62, 34.22], [-0.01, 8.04, 34.21], [-1.48, 3.77, 33.34], [-10.32, 3.77, 33.33], [-0.01, 1.63, 32.45], [-0.01, 5.9, 32.45], [-10.33, 8.03, 31.57], [-9.32, 5.21, 31.56], [-11.78, 3.77, 30.72], [-1.97, 5.19, 30.71], [-11.3, 6.6, 29.81], [-8.36, 6.66, 29.8], [-9.88, 4.49, 28.96], [-1.95, 3.09, 29.03], [-0.53, 5.14, 27.86], [-11.3, 2.36, 27.99], [-9.83, 6.68, 27.13], [-11.78, 8.05, 27.45], [-1.56, 3.17, 26.41], [-10.12, 3.88, 26.34], [-3.95, 4.45, 39.38], [-3.91, 0.22, 39.38], [-2.42, 2.43, 38.57], [-1.52, 7.96, 38.57], [-3.93, 6.62, 37.67], [-5.9, 8.04, 37.65], [-3.41, 0.97, 36.85], [-0.54, 0.87, 36.85], [-1.97, 7.33, 35.95], [-5.9, 5.91, 35.95], [-4.43, 8.04, 35.09], [-3.44, 5.19, 35.09], [-1.97, 0.91, 34.22], [-3.94, 2.34, 34.21], [-5.41, 6.62, 33.34], [-2.47, 6.62, 33.33], [-3.94, 4.48, 32.45], [-3.94, 0.2, 32.45], [-2.48, 2.33, 31.59], [-1.47, 8.05, 31.59], [-3.93, 6.61, 30.73], [-5.9, 8.05, 30.71], [-3.46, 0.87, 29.85], [-0.48, 0.92, 29.86], [-2.01, 7.26, 29.02], [-5.86, 5.96, 29.04], [-4.44, 8.01, 27.94], [-3.45, 5.19, 27.9], [-2.0, 0.86, 27.42], [-3.95, 2.32, 27.41], [-5.75, 6.38, 26.44], [-2.12, 6.62, 26.44]], "relaxed_positions_A": [[-5.89, 0.16, 6.7], [-3.92, 6.21, 6.7], [-3.93, 1.85, 7.12], [-5.89, 3.73, 7.08], [-3.93, 1.95, 9.7], [-5.89, 8.04, 9.76], [-5.89, 3.83, 9.76], [-3.93, 5.65, 9.94], [-5.89, 3.78, 12.47], [-3.93, 1.34, 12.66], [-3.93, 5.62, 12.66], [-5.89, 7.45, 12.86], [-3.93, 5.59, 15.36], [-5.89, 3.14, 15.55], [-5.89, 7.42, 15.55], [-3.93, 0.7, 15.74], [-5.89, 7.39, 18.24], [-3.93, 4.95, 18.43], [-3.93, 0.67, 18.43], [-5.89, 2.5, 18.62], [-3.91, 0.64, 21.11], [-5.85, 6.71, 21.19], [-5.88, 2.47, 21.33], [-3.95, 4.24, 21.58], [-5.93, 2.24, 24.01], [-7.89, 8.28, 23.97], [-7.67, 4.22, 24.41], [-5.81, 6.11, 24.07], [-1.96, 0.16, 6.7], [-11.78, 6.21, 6.7], [-11.78, 1.85, 7.12], [-1.96, 3.73, 7.08], [-11.78, 1.95, 9.7], [-1.96, 8.04, 9.76], [-1.96, 3.83, 9.76], [-11.78, 5.65, 9.94], [-1.96, 3.78, 12.47], [0.0, 1.34, 12.66], [0.0, 5.62, 12.66], [-1.96, 7.45, 12.86], [0.0, 5.59, 15.36], [-1.96, 3.14, 15.55], [-1.96, 7.42, 15.55], [0.0, 0.7, 15.74], [-1.96, 7.39, 18.24], [0.0, 4.95, 18.43], [0.0, 0.67, 18.43], [-1.96, 2.5, 18.62], [-11.78, 0.65, 21.12], [-2.02, 6.73, 21.19], [-1.99, 2.5, 21.31], [-11.74, 4.31, 21.44], [-1.89, 2.57, 24.01], [-3.82, 0.1, 24.19], [-3.97, 4.22, 24.53], [-2.1, 6.17, 24.08], [-9.82, 0.16, 6.7], [-7.85, 6.21, 6.7], [-7.86, 1.85, 7.12], [-9.82, 3.73, 7.08], [-7.85, 1.95, 9.7], [-9.82, 8.04, 9.76], [-9.82, 3.83, 9.76], [-7.86, 5.65, 9.94], [-9.82, 3.78, 12.47], [-7.86, 1.34, 12.66], [-7.86, 5.62, 12.66], [-9.82, 7.45, 12.86], [-7.86, 5.59, 15.36], [-9.82, 3.14, 15.55], [-9.82, 7.42, 15.55], [-7.86, 0.7, 15.74], [-9.82, 7.39, 18.24], [-7.86, 4.95, 18.43], [-7.86, 0.67, 18.43], [-9.82, 2.5, 18.62], [-7.87, 0.63, 21.09], [-9.81, 6.73, 21.35], [-9.8, 2.47, 21.32], [-7.86, 4.27, 21.63], [-9.78, 2.4, 24.22], [-0.11, 0.04, 24.12], [-0.12, 4.49, 24.06], [-9.82, 5.92, 24.7], [-7.88, 7.28, 39.44], [-7.85, 3.05, 39.44], [-6.35, 5.26, 38.62], [-5.46, 2.24, 38.62], [-7.87, 0.89, 37.72], [-9.83, 2.32, 37.71], [-7.34, 3.8, 36.9], [-4.47, 3.7, 36.9], [-5.91, 1.61, 36.0], [-9.83, 0.18, 36.0], [-8.37, 2.32, 35.14], [-7.38, 8.02, 35.14], [-5.91, 3.75, 34.27], [-7.87, 5.17, 34.27], [-9.34, 0.9, 33.39], [-6.4, 0.9, 33.39], [-7.87, 7.31, 32.51], [-7.87, 3.03, 32.51], [-6.41, 5.17, 31.63], [-5.41, 2.33, 31.62], [-7.88, 0.9, 30.78], [-9.83, 2.33, 30.73], [-7.4, 3.76, 29.88], [-4.42, 3.78, 29.89], [-5.94, 1.55, 29.06], [-9.79, 0.19, 29.0], [-8.36, 2.31, 27.98], [-7.37, 8.07, 27.9], [-5.91, 3.75, 27.42], [-7.87, 5.18, 27.43], [-9.54, 1.03, 26.4], [-6.17, 1.42, 26.38], [-0.03, 1.58, 39.44], [-11.78, 5.91, 39.44], [-10.28, 8.11, 38.62], [-9.38, 5.09, 38.62], [-0.01, 3.75, 37.72], [-1.98, 5.17, 37.71], [-11.27, 6.65, 36.9], [-8.4, 6.55, 36.9], [-9.84, 4.46, 36.0], [-1.98, 3.04, 36.0], [-0.51, 5.17, 35.14], [-11.3, 2.32, 35.14], [-9.84, 6.6, 34.27], [-0.02, 8.02, 34.27], [-1.49, 3.75, 33.39], [-10.33, 3.75, 33.39], [-0.02, 1.61, 32.51], [-0.02, 5.89, 32.51], [-10.34, 8.02, 31.61], [-9.35, 5.18, 31.6], [-11.78, 3.76, 30.77], [-1.98, 5.16, 30.76], [-11.31, 6.57, 29.84], [-8.36, 6.65, 29.84], [-9.89, 4.46, 28.97], [-1.96, 3.08, 29.06], [-0.55, 5.15, 27.87], [-11.31, 2.34, 28.0], [-9.85, 6.65, 27.14], [-11.79, 8.03, 27.43], [-1.55, 3.17, 26.42], [-10.07, 3.79, 26.33], [-3.95, 4.43, 39.44], [-3.92, 0.2, 39.44], [-2.42, 2.41, 38.62], [-1.53, 7.94, 38.62], [-3.94, 6.6, 37.72], [-5.9, 8.02, 37.71], [-3.41, 0.95, 36.9], [-0.54, 0.85, 36.9], [-1.98, 7.31, 36.0], [-5.91, 5.89, 36.0], [-4.44, 8.02, 35.14], [-3.45, 5.17, 35.14], [-1.98, 0.9, 34.27], [-3.94, 2.32, 34.27], [-5.42, 6.6, 33.39], [-2.48, 6.6, 33.39], [-3.95, 4.46, 32.51], [-3.94, 0.18, 32.51], [-2.48, 2.31, 31.62], [-1.47, 8.02, 31.62], [-3.94, 6.59, 30.79], [-5.92, 8.03, 30.77], [-3.48, 0.84, 29.88], [-0.5, 0.9, 29.88], [-2.02, 7.24, 29.06], [-5.87, 5.95, 29.06], [-4.45, 8.01, 27.93], [-3.47, 5.14, 27.9], [-2.0, 0.84, 27.43], [-3.94, 2.29, 27.44], [-5.77, 6.37, 26.43], [-2.14, 6.6, 26.45]], "largest_force_eV_per_A": 0.073}, "run_times": ["structure search with the learned potential PET-MAD and D3 (180 atoms): 316 s on 16 vCPUs (AMD EPYC).", "r²SCAN+rVV10 potentials and edges of a bulk crystal in our DFT code (4 atoms): 3 s on 16 vCPUs (AMD EPYC).", "HSE06 band edges of a bulk crystal in our DFT code (4 atoms): 24 s on 16 vCPUs (AMD EPYC).", "r²SCAN+rVV10 relaxation of a slab in our DFT code, 6 runs (84 to 180 atoms): 169 to 13,370 s each on 16 vCPUs (Intel Xeon).", "r²SCAN+rVV10 single point of a slab in our DFT code, 3 runs (180 atoms): 861 to 1,094 s each on 60 vCPUs (AMD EPYC).", "r²SCAN+rVV10 single point of a slab in our DFT code (84 atoms): 198 s on 16 vCPUs (AMD EPYC).", "r²SCAN+rVV10 relaxation of a slab in our DFT code, 3 runs (96 atoms): 91 to 834 s each on 16 vCPUs (AMD EPYC, Intel Xeon).", "r²SCAN+rVV10 single point of a slab in our DFT code, 3 runs (96 atoms): 61 to 203 s each on 16 vCPUs (AMD EPYC, Intel Xeon)."]}